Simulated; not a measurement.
{"property": "local vibrational modes of a defect", "host": "rock-salt MgO", "formula": "MgO", "defect": "B on a site of Mg paired with B on a site of Mg", "symbol": "B_Mg–B_Mg", "charge": "0", "space_group_of_the_host": "Fm-3m", "series": ["Local modes of B on a site of Mg paired with another defect, in rock-salt MgO", "Local modes of B_Mg–B_Mg in rock-salt MgO, by charge", "Local modes of B_Mg–B_Mg(0) across hosts"], "method": "Every value is calculated by DFT, and not measured, in the plane-wave PAW program VASP 6.6.1, and is in the meta-GGA r²SCAN unless it's under another method's name. The cell has 78 sites, on the lattice of r²SCAN in our DFT code, with one mean-value k-point, a cutoff of 500 eV and the PAW files B_GW, Mg and O_GW_new. Each run began with a rough one in PBEsol. The form and spin that it starts from were the lowest at this charge in HSE06, in a search of many sites, shapes and spins in our DFT code, on an earlier build, in which this charge is stable for some Fermi levels. That leaves out states whose carrier spreads into the host's bands. Such a search misses a lower form in about 4% of cases. r²SCAN relaxed that start, and moved each light atom (B#2 and B#1) by ±0.02 Å along three axes. The other force constants began as the perfect supercell's in r²SCAN, with guessed springs for new bonds. Those that a local mode needs were then calculated, by further moves along it, until at least 95% of it lay along calculated moves. That analysis is by our own code. To compare methods, the screened hybrid HSE06 and the GGAs PBEsol and RPBE were each set to relax the defect in that cell, and to move it there along the highest of those modes, up to three (only the highest of a degenerate set), allowing for a small change in their shape. All keep that one lattice. Each method's own would change its values. There is no dispersion term, spin–orbit coupling, temperature or zero-point expansion of the lattice.", "lab_check": "For modes of heavier atoms, r²SCAN passed a check against 45 measured lines in semiconductors, with none in an oxide. It found no mode for one. Its harmonic values of the rest were 2.0% off on average and 9% at worst, and its changes between defects in one host were 8% off, with the right sign in 269 of the 270 that were over 3%. HSE06 was about 2% off, and PBEsol and RPBE 3 to 4% too low. Over both H and heavier atoms, 45 isotope shifts were 4.6% off. Most of the measured lines were read in abstracts, reviews and tables, and no mode in a gap of the host's bands was among them.", "known_error": "In 95 defects in oxides, nitrides and other crystals with wide gaps, a cell of about twice this size changed local modes by 0.5% on average and 2.6% at most, but for one that relaxed otherwise. A 2×2×2 k-mesh changed those of about 120 defects by 0.2% on average and 3% at most. Harder PAW files at 950 eV changed 115 defects' modes by 0.5% on average and 7% at most. Moving every atom changed three defects' by at most 0.2%. A mode near a band's edge can count as local in one cell and not in another, and one can be missed if it's weakly localised, above all in a gap, or if it lies mostly on a displaced neighbour. Under 1,000 cm⁻¹ HSE06's values, which come from its forces, are now and then rough. ", "definitions": "A local mode here lies outside the perfect crystal's phonon bands (over 1% above their top, or in a gap and 2.5% clear of them), and has at least 30% of its kinetic energy on the light atoms and their neighbours. The defect's other atoms may have modes of their own, which are given apart, and only where they were calculated and lie over 2% above the bands. The point group is that of the atoms within about 3 Å of the defect, to 0.05 Å. Modes that it makes degenerate are given as one, at their mean, since the cell's shape and its k-points can split them, and can lower the point group too. Wavenumbers are harmonic unless they're called anharmonic, and are for each element's commonest isotope. Whether a mode shows in infrared absorption or Raman scattering isn't calculated. A light atom's force constants and own wavenumbers are with every other atom held, along its three principal axes, and aren't lines of a spectrum. Its quartiles are those of the wavenumbers among which its kinetic energy along that axis is shared once all atoms move. Inside the host's bands these are rough, since they rest mostly on the perfect crystal's force constants, and are no sharp lines. A small v is a vacancy.", "notes": ["In the search r²SCAN preferred a somewhat different structure, so in r²SCAN this one may be metastable."], "structure_in_r²SCAN": {"shape": "One B lies 0.81 Å from a 6-fold site of Mg, with 3 O at 1.49 to 1.62 Å, 1 B at 1.61 Å and 3 Mg at 2.47 to 2.51 Å. One B lies 0.81 Å from a 6-fold site of Mg, with 3 O at 1.49 to 1.62 Å, 1 B at 1.61 Å and 3 Mg at 2.47 to 2.51 Å. A 6-fold site of Mg is empty, 3.06 Å from the B and 3.06 Å from the B. Those two atoms are 1.61 Å apart.", "point_group": "C2", "atoms_Å": {"B#1": "0.000 0.000 0.000", "B#2": "-0.872 -0.958 0.959", "O#3": "-0.590 -2.409 0.758", "O#4": "-0.282 -0.202 -1.452", "O#5": "-0.303 1.524 0.387", "O#6": "-0.562 -0.571 2.487", "O#7": "-2.414 -0.599 0.634", "O#8": "1.543 -0.326 0.359", "Mg#9": "-2.599 -2.647 0.454", "Mg#10": "1.727 -0.498 -1.695", "Mg#11": "-0.461 -2.651 2.716", "Mg#12": "-0.410 1.757 -1.694", "Mg#13": "1.751 1.736 0.477", "Mg#14": "-2.632 -0.478 2.689"}, "largest_force_left_eV/Å": 0.008}, "electrons_in_r²SCAN": {"net_spin_μB": 0, "least_gap_within_one_spin_at_the_k_point_eV": 4.67, "energies_of_other_net_spins_above_it_unrelaxed_eV": {"2 μB": 5.14}}, "top_of_the_host's_phonon_bands_in_r²SCAN": "703 cm⁻¹, from the force constants of a perfect cell of 160 sites. Those lack the long-range field of the longest longitudinal optical waves, which may lie higher, or in a gap. Without that field a gap among the optical bands can also close, and a mode in it then isn't listed.", "local_modes": [{"r²SCAN_wavenumber_cm⁻¹": 1344, "degeneracy": 1, "lies": "91% above the host's phonon bands", "motion": "It's shared by B#1 and B#2.", "shares_of_its_kinetic_energy": {"B#1": 0.48, "B#2": 0.48}, "moves_for_a_longest_of_1": {"B#1": "0.52 0.56 -0.65", "B#2": "-0.52 -0.65 0.56", "O#3": "0.03 0.11 -0.03", "O#4": "-0.03 -0.03 0.11", "O#5": "-0.03 -0.06 0.03", "O#6": "0.03 0.03 -0.06", "O#7": "0.06 0.03 -0.03", "O#8": "-0.06 -0.03 0.03"}, "changes_of_bonds_with_those_moves": {"B#2–O#3": -0.56, "B#2–O#6": -0.32, "B#1–B#2": 1.99, "B#2–O#7": -0.28, "B#2–Mg#9": -0.7, "B#2–Mg#11": -0.77, "B#2–Mg#14": -0.63, "B#1–O#4": -0.56, "B#1–O#5": -0.32, "B#1–O#8": -0.28, "B#1–Mg#10": -0.71, "B#1–Mg#12": -0.77, "B#1–Mg#13": -0.63}, "direction_of_B#1's_move": "6° from a ⟨111⟩ direction", "isotopes_in_r²SCAN": [{"change": "¹⁰B in place of ¹¹B at B#2 and B#1", "wavenumber_cm⁻¹": 1407, "shift_cm⁻¹": 63.0}], "by_method_cm⁻¹": {"r²SCAN": 1344, "HSE06": 1348, "PBEsol": 1306, "RPBE": 1323, "r²SCAN on a shifted 2×2×2 k-mesh": 1346}, "methods'_range_as_%_of_their_mean": 3.2}, {"r²SCAN_wavenumber_cm⁻¹": 899, "degeneracy": 1, "lies": "28% above the host's phonon bands", "motion": "It's shared by B#1 and B#2.", "shares_of_its_kinetic_energy": {"B#2": 0.35, "B#1": 0.34, "O#3": 0.1, "O#4": 0.09, "O#5": 0.02, "O#6": 0.02}, "moves_for_a_longest_of_1": {"B#1": "0.22 0.27 -0.93", "B#2": "0.21 0.94 -0.26", "O#3": "-0.01 -0.43 0.02", "O#4": "-0.01 -0.02 0.42", "O#5": "-0.02 -0.18 0.10", "O#6": "-0.02 -0.10 0.18", "O#7": "-0.11 -0.11 0.02", "O#8": "-0.12 -0.03 0.10", "Mg#9": "-0.06 0.00 -0.02", "Mg#10": "-0.06 0.02 0.01", "Mg#11": "0.01 -0.01 0.07", "Mg#12": "0.01 -0.07 0.01"}, "changes_of_bonds_with_those_moves": {"B#2–O#3": 1.26, "B#2–O#6": 0.13, "B#2–Mg#9": 0.79, "B#2–Mg#11": 0.85, "B#2–Mg#14": 0.15, "B#1–O#4": -1.22, "B#1–O#5": -0.14, "B#1–Mg#10": -0.79, "B#1–Mg#12": -0.85, "B#1–Mg#13": -0.17}, "direction_of_B#2's_move": "19° from a ⟨100⟩ direction", "isotopes_in_r²SCAN": [{"change": "¹⁰B in place of ¹¹B at B#2 and B#1", "wavenumber_cm⁻¹": 930, "shift_cm⁻¹": 30.9}], "by_method_cm⁻¹": {"r²SCAN": 899, "HSE06": 910, "PBEsol": 881, "RPBE": 880, "r²SCAN on a shifted 2×2×2 k-mesh": 900}, "methods'_range_as_%_of_their_mean": 3.3}, {"r²SCAN_wavenumber_cm⁻¹": 827, "degeneracy": 1, "lies": "18% above the host's phonon bands", "motion": "It's shared by B#1 and B#2.", "shares_of_its_kinetic_energy": {"B#1": 0.28, "B#2": 0.27, "O#4": 0.13, "O#3": 0.13}, "moves_for_a_longest_of_1": {"B#1": "0.46 0.53 0.71", "B#2": "-0.48 0.69 0.54", "O#3": "0.11 -0.54 -0.12", "O#4": "-0.11 -0.12 -0.55", "O#5": "-0.13 -0.05 -0.06", "O#6": "0.13 -0.06 -0.06", "O#7": "-0.09 -0.08 -0.16", "O#8": "0.10 -0.15 -0.08", "Mg#9": "-0.08 0.05 0.02", "Mg#10": "0.08 0.02 0.05", "Mg#11": "-0.01 0.07 0.09", "Mg#12": "0.01 0.09 0.06", "Mg#13": "-0.07 -0.05 0.01", "Mg#14": "0.07 0.01 -0.05"}, "changes_of_bonds_with_those_moves": {"B#2–O#3": 1.39, "B#2–O#6": -0.64, "B#1–B#2": 0.3, "B#2–O#7": -0.4, "B#2–Mg#9": 0.26, "B#2–Mg#11": 0.18, "B#2–Mg#14": -0.92, "B#1–O#4": 1.42, "B#1–O#5": -0.63, "B#1–O#8": -0.39, "B#1–Mg#10": 0.29, "B#1–Mg#12": 0.21, "B#1–Mg#13": -0.9}, "direction_of_B#1's_move": "11° from a ⟨111⟩ direction", "isotopes_in_r²SCAN": [{"change": "¹⁰B in place of ¹¹B at B#2 and B#1", "wavenumber_cm⁻¹": 850, "shift_cm⁻¹": 22.9}], "by_method_cm⁻¹": {"r²SCAN": 827, "HSE06": 846, "PBEsol": 824, "RPBE": 820, "r²SCAN on a shifted 2×2×2 k-mesh": 827}, "methods'_range_as_%_of_their_mean": 3.2}, {"r²SCAN_wavenumber_cm⁻¹": 774, "degeneracy": 1, "lies": "10% above the host's phonon bands", "motion": "It's shared by B#1 and B#2.", "shares_of_its_kinetic_energy": {"B#2": 0.31, "B#1": 0.3, "O#3": 0.04, "O#4": 0.04, "O#7": 0.04, "O#8": 0.04, "O#5": 0.02, "O#6": 0.02}, "moves_for_a_longest_of_1": {"B#1": "-0.76 -0.57 -0.29", "B#2": "-0.80 0.29 0.53", "O#3": "0.24 -0.12 -0.14", "O#4": "0.22 0.16 0.12", "O#5": "0.23 0.03 0.02", "O#6": "0.23 -0.02 -0.01", "O#7": "0.22 0.02 -0.19", "O#8": "0.21 0.20 -0.01", "Mg#9": "-0.06 0.09 0.02", "Mg#10": "-0.05 -0.02 -0.09", "Mg#11": "-0.04 0.05 0.06", "Mg#12": "-0.04 -0.07 -0.05", "Mg#13": "0.06 0.09 0.01", "Mg#14": "0.05 -0.02 -0.10"}, "changes_of_bonds_with_those_moves": {"B#2–O#3": 0.68, "B#2–O#6": -0.39, "B#2–O#7": -0.89, "B#2–Mg#9": -0.28, "B#2–Mg#14": -1.09, "B#1–O#4": -0.69, "B#1–O#5": 0.45, "B#1–O#8": 0.84, "B#1–Mg#10": 0.25, "B#1–Mg#13": 1.09}, "direction_of_B#2's_move": "20° from a ⟨110⟩ direction", "isotopes_in_r²SCAN": [{"change": "¹⁰B in place of ¹¹B at B#2 and B#1", "wavenumber_cm⁻¹": 798, "shift_cm⁻¹": 23.8}]}, {"r²SCAN_wavenumber_cm⁻¹": 729, "degeneracy": 1, "lies": "4% above the host's phonon bands, but so near them that the longest longitudinal optical waves, which the cell lacks, may reach it", "shares_of_its_kinetic_energy": {"B#1": 0.31, "B#2": 0.15, "O#4": 0.1, "O#3": 0.05, "O#8": 0.03, "O#7": 0.02}, "moves_for_a_longest_of_1": {"B#1": "0.54 -0.82 -0.17", "B#2": "0.31 0.18 0.61", "O#3": "-0.15 0.09 -0.29", "O#4": "-0.25 0.38 -0.06", "O#5": "-0.12 0.08 -0.11", "O#6": "-0.06 0.07 -0.04", "O#7": "-0.13 -0.09 -0.14", "O#8": "-0.12 0.18 0.13", "Mg#9": "-0.03 -0.07 0.02", "Mg#10": "0.00 -0.02 0.12", "Mg#11": "0.03 0.09 0.06", "Mg#12": "0.04 -0.08 -0.12", "Mg#13": "0.14 -0.09 0.01", "Mg#14": "0.10 -0.01 0.07"}, "changes_of_bonds_with_those_moves": {"B#2–O#3": 0.12, "B#2–O#6": -0.71, "B#2–O#7": 0.51, "B#2–Mg#9": 0.53, "B#2–Mg#11": -0.38, "B#2–Mg#14": -0.26, "B#1–O#4": -0.12, "B#1–O#5": 1.0, "B#1–O#8": -0.76, "B#1–Mg#10": -0.74, "B#1–Mg#12": 0.58, "B#1–Mg#13": 0.25}, "direction_of_B#1's_move": "15° from a ⟨110⟩ direction", "isotopes_in_r²SCAN": [{"change": "¹⁰B in place of ¹¹B at B#2 and B#1", "wavenumber_cm⁻¹": 747, "shift_cm⁻¹": 17.4}]}, {"r²SCAN_wavenumber_cm⁻¹": 719, "degeneracy": 1, "lies": "2% above the host's phonon bands, but so near them that the longest longitudinal optical waves, which the cell lacks, may reach it", "shares_of_its_kinetic_energy": {"B#2": 0.3, "B#1": 0.16, "O#3": 0.09, "O#4": 0.05, "O#6": 0.02, "O#7": 0.02, "Mg#14": 0.02, "O#5": 0.02}, "moves_for_a_longest_of_1": {"B#1": "0.62 -0.37 0.12", "B#2": "-0.72 0.01 -0.69", "O#3": "0.33 0.02 0.32", "O#4": "-0.27 0.17 0.05", "O#5": "-0.15 0.12 -0.09", "O#6": "0.15 -0.12 0.12", "O#7": "-0.09 0.17 0.12", "O#8": "0.13 0.03 0.12", "Mg#9": "-0.02 0.13 -0.02", "Mg#10": "0.02 -0.01 0.09", "Mg#11": "-0.03 -0.10 -0.06", "Mg#12": "0.03 -0.03 -0.07", "Mg#13": "0.08 -0.11 -0.01", "Mg#14": "-0.12 -0.01 -0.13"}, "changes_of_bonds_with_those_moves": {"B#2–O#6": 0.91, "B#2–O#7": -0.73, "B#2–Mg#9": -0.71, "B#2–Mg#11": 0.64, "B#1–O#4": 0.16, "B#1–O#5": 0.57, "B#1–O#8": -0.55, "B#1–Mg#10": -0.47, "B#1–Mg#12": 0.47, "B#1–Mg#13": -0.22}, "direction_of_B#2's_move": "1° from a ⟨110⟩ direction", "isotopes_in_r²SCAN": [{"change": "¹⁰B in place of ¹¹B at B#2 and B#1", "wavenumber_cm⁻¹": 737, "shift_cm⁻¹": 17.6}, {"change": "¹⁸O in place of ¹⁶O at O#3", "wavenumber_cm⁻¹": 716, "shift_cm⁻¹": -3.8}]}], "light_atoms_in_r²SCAN": [{"atom": "B#2", "neighbours_Å": {"O#3": 1.492, "O#6": 1.606, "B#1": 1.612, "O#7": 1.617, "Mg#9": 2.469, "Mg#11": 2.474, "Mg#14": 2.515}, "principal_axes": [{"axis": "-0.50 -0.68 0.54", "force_constant_eV/Å²": 47.3, "own_wavenumber_cm⁻¹": 1081, "quartiles_cm⁻¹": [900, 900, 1340]}, {"axis": "-0.50 0.73 0.46", "force_constant_eV/Å²": 19.5, "own_wavenumber_cm⁻¹": 694, "quartiles_cm⁻¹": [530, 770, 830]}, {"axis": "-0.70 -0.04 -0.71", "force_constant_eV/Å²": 13.9, "own_wavenumber_cm⁻¹": 586, "quartiles_cm⁻¹": [390, 630, 720]}]}, {"atom": "B#1", "neighbours_Å": {"O#4": 1.493, "O#5": 1.601, "B#2": 1.612, "O#8": 1.617, "Mg#10": 2.471, "Mg#12": 2.475, "Mg#13": 2.512}, "principal_axes": [{"axis": "-0.50 -0.54 0.68", "force_constant_eV/Å²": 47.3, "own_wavenumber_cm⁻¹": 1081, "quartiles_cm⁻¹": [900, 900, 1340]}, {"axis": "0.49 0.47 0.74", "force_constant_eV/Å²": 19.5, "own_wavenumber_cm⁻¹": 693, "quartiles_cm⁻¹": [530, 770, 830]}, {"axis": "-0.71 0.70 0.03", "force_constant_eV/Å²": 14.1, "own_wavenumber_cm⁻¹": 589, "quartiles_cm⁻¹": [400, 650, 730]}]}], "bonds_by_method_Å": {"B#2–O#3": {"r²SCAN": 1.492, "HSE06": 1.493, "PBEsol": 1.499, "RPBE": 1.502, "r²SCAN on a shifted 2×2×2 k-mesh": 1.492}, "B#1–O#4": {"r²SCAN": 1.493, "HSE06": 1.494, "PBEsol": 1.5, "RPBE": 1.503, "r²SCAN on a shifted 2×2×2 k-mesh": 1.493}}, "host_crystal": {"primitive_cell_Å": ["2.1019 -2.1019 0.0000", "-2.1019 0.0000 -2.1019", "2.1019 2.1019 0.0000"], "supercell_matrices": {"78 sites": [[-1, 3, 1], [1, 3, 4], [4, 3, 2]]}}, "run_times": ["r²SCAN relaxation, force constants and local modes, in VASP, in the small cell (78 atoms): 3,257 s on 16 vCPUs (AMD EPYC).", "HSE06 relaxation and displacements, in VASP, in the small cell (78 atoms): 1,238 s on 32 vCPUs (AMD EPYC).", "PBEsol relaxation and displacements, in VASP, in the small cell (78 atoms): 156 s on 16 vCPUs (Intel Xeon).", "RPBE relaxation and displacements, in VASP, in the small cell (78 atoms): 217 s on 16 vCPUs (Intel Xeon).", "r²SCAN relaxation and displacements, in VASP, in the small cell, on a 2×2×2 k-mesh (78 atoms): 1,666 s on 16 vCPUs (AMD EPYC).", "r²SCAN single point at another spin, in VASP, in the small cell (78 atoms): 76 s on 16 vCPUs (AMD EPYC)."]}